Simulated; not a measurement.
{"material": "I4/mmm Bi₂O₂Te(112) on Cmc2₁ Si₂N₂O(100)", "family": "junctions of semiconductors and insulators", "design": {"substrate": "Si2N2O", "film": "Bi2O2Te", "fit": 1}, "method": "One abrupt interface between two stoichiometric slabs in vacuum, at 0 K, with the film strained to the substrate. Indices are on the axes of each space group's standard setting. Each crystal was relaxed beforehand in r²SCAN+rVV10 in VASP. The learned potential PET-MAD ranked its faces and endings, and with D3 chose the arrangement, and but for magnetic metals and some other magnets set the film's thinning and inner displacements and each slab's far face, which DFT holds as they are. r²SCAN+rVV10 in our DFT code (PAW, 480 eV, dipole correction) relaxed up to 6 Å on each side of the interface, and the same atoms of each slab alone, for up to three pairs of endings. The values are those of the pair with the highest work of separation less the cost of its two cuts, which is the potential's less what the bare slabs gain in DFT. That pair's bare substrate is then looked up in a table, made once beforehand, of the slabs that this library's calculations relaxed for the same cut of that face. The lowest in the same cell and on the same k-mesh is taken, unless one on another mesh, or in a smaller cell that tiles this one, is clearly lower. Any with more paired anions is passed over. The table's slab is run as it stands, in this cell and on this k-mesh, and here it's 0.30 J/m² lower than the search's own. So the work of separation, the substrate's bare levels and the dipole are that slab's. The bare film is the search's own, and may not be its lowest. The field that carries the joined cell's band edges to the interface is still fitted with the search's own slab. Band edges are those of the unstrained bulk crystals in HSE06, plus any spin–orbit shift, lined up by the atoms' potentials in each slab's middle, and followed to the interface along any field there. The spin–orbit shifts of Bi₂O₂Te are HSE06's own, on that build. They're how far the whole zone's edges move, against the mean potential, when the coupling is turned on. A bare slab's levels follow its field only until a band edge reaches the Fermi level, but the dipole follows it all the way, as the joined cell's levels do.", "check_against_measurements": {"summary": "The valence offsets were compared with published measurements on 103 pairs, whatever face was measured, and the conduction offsets on 40, many of them derived from measured gaps. They were 0.91 and 0.93 eV off (root mean square). Half of the valence offsets were within 0.38 eV, but 19 missed by over 1 eV, and the worst by 3.9 eV. Sorted afterwards, those with a face that is said to be made neutral by a partly filled plane, or with a warning of a field, did no better than predicting no change, and those with a gap of over 6 eV were about 1.2 eV off. The work and the dipole are unchecked. About a fifth of the library was added after this comparison: most of its magnets, ordered alloys and semimetals, every crystal of over 24 atoms, and those with Pr, Nd or a noble gas.", "properties": {"valence offset": {"bar": "missed, with a mean error in a change of 0.92 eV, against a bar of 0.35 and 1.76 for predicting no change", "least_change_taken_as_resolved": "0.95 eV"}, "conduction offset": {"bar": "missed, with a mean error in a change of 0.70 eV, against a bar of 0.35 and 1.42 for predicting no change", "least_change_taken_as_resolved": "0.95 eV"}}}, "known_limit": "Our DFT code often warns that a k-mesh, which is shifted off Γ, lacks the crystal's symmetry. For 107 bulk crystals with that warning, the HSE06 gaps were within 0.1 eV of VASP's. Its effect on the slabs is untested.", "warnings": ["Nothing tests how far the two crystals would react in time, or whether this interface could be grown. Other faces, endings or oxygen contents can give very different values."], "caution": "Some of these results are doubtful; see the notes after them.", "substrate": {"formula": "Si2N2O", "space_group": "Cmc2_1", "lattice_lengths_A": [8.874, 5.489, 4.849], "face": "(100)", "cells_in_the_ending": 1, "outer_planes_before_relaxing": "O, Si₂ at 1.6 Å, N₂ at 1.9 Å, N₂ at 2.5 Å (the cut goes through a plane of O₂, and leaves it partly filled, with O)", "on_the_relaxed_bare_face": "each element's outermost atom lies at a depth of 0.0 Å for O, 1.2 Å for Si and 1.4 Å for N", "hse06_gap_eV": 6.65, "r2scan_rvv10_gap_without_spin_orbit_coupling_eV": 5.54, "spin_orbit_coupling_included": false, "bare_ionisation_energy_eV": 8.06, "bare_electron_affinity_eV": 1.41}, "film": {"formula": "Bi2O2Te", "space_group": "I4/mmm", "lattice_lengths_A": [3.98, 3.98, 12.696], "face": "(112)", "cells_in_the_ending": 1, "outer_planes_before_relaxing": "Bi, O₂Te at 0.8 Å, Bi at 1.6 Å, Bi at 2.6 Å", "on_the_relaxed_bare_face": "each element's outermost atom lies at a depth of 0.0 Å for Bi, 0.2 Å for Te and 0.5 Å for O", "note": "The lattice lengths are the unstrained crystal's, and the bare levels the strained film's.", "hse06_gap_eV": 0.1, "r2scan_rvv10_gap_without_spin_orbit_coupling_eV": 0.18, "spin_orbit_coupling_included": true, "bare_ionisation_energy_eV": null, "bare_electron_affinity_eV": null}, "fit": "2 cells of Bi₂O₂Te(112) on 3 of Si₂N₂O(100), with [1-10] along [010], in 79.9 Å² and 240 atoms; the film is strained by +4.7% and −2.5% in the plane and −0.3% along its normal", "values": {"valence_offset_eV": 2.94, "conduction_offset_eV": -3.61, "work_of_separation_J_per_m2": 1.18, "shortest_distance_across_A": 2.15, "interface_dipole_eV": -0.35, "alignment": "straddling (type I), with the lower conduction edge in Bi₂O₂Te and the higher valence edge in Bi₂O₂Te"}, "standard_errors": {}, "definitions": {"valence_offset_eV": "The film's valence edge less the substrate's.", "conduction_offset_eV": "The film's conduction edge less the substrate's.", "work_of_separation_J_per_m2": "The energy to part the interface into two relaxed slabs, with the film still strained.", "shortest_distance_across_A": "The shortest distance between an atom of the substrate and one of the film.", "interface_dipole_eV": "How far joining raises the film's levels against the substrate's, from where a common vacuum level puts them."}, "search": ["the learned potential PET-MAD, with D3's dispersion, relaxed 32 placings, and has a work of separation of 1.50 J/m² for this one, against its own bare slabs", "Si₂N₂O ends, before relaxing and in one cell of its face, in O, Si₂ at 1.6 Å, N₂ at 1.9 Å, N₂ at 2.5 Å (the cut goes through a plane of O₂, and leaves it partly filled, with O)", "Bi₂O₂Te ends, before relaxing and in one cell of its face, in Bi, O₂Te at 0.8 Å, Bi at 1.6 Å, Bi at 2.6 Å"], "other_endings": [], "bonding": "shortest distance across 2.15 Å (Bi–O, the film's atom first); contacts within 1.17 times their covalent radii and 0.7 Å of both atoms' shortest: Bi–O 3.8 per nm² at 2.15–2.23 Å, Te–Si 2.5 per nm² at 2.49–2.51 Å", "structure": {"cell_A": [[0.0, 5.489, 0.0], [-14.547, 0.0, 0.0], [0.0, 0.0, 60.48]], "symbols": "O Si Si N N N N Si Si O O Si Si N N N N Si Si O O Si Si N N N N Si Si O O Si Si N N N N Si Si O O Si Si N N N N Si Si O O Si Si N N N N Si Si O O Si Si N N N N Si Si O O Si Si N N N N Si Si O O Si Si N N N N Si Si O O Si Si N N N N Si Si O O Si Si N N N N Si Si O O Si Si N N N N Si Si O O Si Si N N N N Si Si O O Si Si N N N N Si Si O O Si Si N N N N Si Si O Bi O O Te Bi Bi O O Te Bi Bi O O Te Bi Bi O O Te Bi Bi O O Te Bi Bi O O Te Bi Bi O O Te Bi Bi O O Te Bi Bi O O Te Bi Bi O O Te Bi Bi O O Te Bi Bi O O Te Bi Bi O O Te Bi Bi O O Te Bi Bi O O Te Bi Bi O O Te Bi Bi O O Te Bi Bi O O Te Bi", "substrate_atoms": 150, "positions_from_the_learned_potential_A": [[-9.36, 1.61, 7.76], [-4.79, 1.88, 9.23], [-7.3, 3.49, 9.79], [-6.48, 2.06, 9.8], [-8.94, 3.45, 9.83], [-8.95, 0.74, 10.42], [-6.49, 4.84, 10.32], [-7.29, 0.85, 10.72], [-4.82, 4.72, 10.73], [-9.47, 4.32, 12.29], [-6.99, 1.15, 12.29], [-4.85, 4.66, 13.86], [-7.27, 0.83, 13.86], [-6.52, 4.81, 14.22], [-8.95, 0.68, 14.22], [-8.95, 3.43, 14.8], [-6.52, 2.06, 14.8], [-7.27, 3.57, 15.16], [-4.85, 1.91, 15.16], [-9.44, 1.57, 16.73], [-7.02, 3.92, 16.73], [-4.85, 1.91, 18.3], [-7.27, 3.57, 18.3], [-6.52, 2.06, 18.66], [-8.95, 3.43, 18.66], [-8.95, 0.68, 19.24], [-6.52, 4.81, 19.24], [-7.27, 0.83, 19.6], [-4.85, 4.66, 19.6], [-9.44, 4.32, 21.17], [-7.02, 1.17, 21.17], [-4.85, 4.66, 22.74], [-7.27, 0.83, 22.74], [-6.52, 4.81, 23.1], [-8.95, 0.68, 23.1], [-8.95, 3.43, 23.68], [-6.52, 2.06, 23.68], [-7.27, 3.57, 24.04], [-4.85, 1.91, 24.04], [-9.38, 1.56, 25.59], [-7.01, 3.89, 25.61], [-4.9, 1.94, 27.16], [-7.35, 3.52, 27.14], [-6.55, 2.05, 27.55], [-8.99, 3.4, 27.53], [-8.96, 0.66, 28.14], [-6.54, 4.78, 28.03], [-7.3, 0.81, 28.55], [-4.9, 4.76, 28.03], [-6.88, 0.95, 30.07], [-4.51, 1.61, 7.76], [-14.49, 1.88, 9.23], [-2.45, 3.49, 9.79], [-1.63, 2.06, 9.8], [-4.09, 3.45, 9.83], [-4.1, 0.74, 10.42], [-1.65, 4.84, 10.32], [-2.44, 0.85, 10.72], [-14.52, 4.72, 10.73], [-4.63, 4.32, 12.29], [-2.14, 1.15, 12.29], [-0.0, 4.66, 13.86], [-2.43, 0.83, 13.86], [-1.68, 4.81, 14.22], [-4.1, 0.68, 14.22], [-4.1, 3.43, 14.8], [-1.68, 2.06, 14.8], [-2.43, 3.57, 15.16], [-0.0, 1.91, 15.16], [-4.59, 1.57, 16.73], [-2.17, 3.92, 16.73], [-0.0, 1.91, 18.3], [-2.43, 3.57, 18.3], [-1.68, 2.06, 18.66], [-4.1, 3.43, 18.66], [-4.1, 0.68, 19.24], [-1.68, 4.81, 19.24], [-2.43, 0.83, 19.6], [-0.0, 4.66, 19.6], [-4.59, 4.32, 21.17], [-2.17, 1.17, 21.17], [-0.0, 4.66, 22.74], [-2.43, 0.83, 22.74], [-1.68, 4.81, 23.1], [-4.1, 0.68, 23.1], [-4.1, 3.43, 23.68], [-1.68, 2.06, 23.68], [-2.43, 3.57, 24.04], [-0.0, 1.91, 24.04], [-4.6, 1.6, 25.62], [-2.22, 3.93, 25.61], [-14.54, 1.89, 27.19], [-2.36, 3.58, 27.18], [-1.67, 2.06, 27.53], [-4.08, 3.42, 27.57], [-4.11, 0.71, 28.09], [-1.69, 4.85, 28.09], [-2.41, 0.87, 28.56], [-0.03, 4.64, 28.53], [-2.33, 1.3, 30.07], [-14.21, 1.61, 7.76], [-9.64, 1.88, 9.23], [-12.15, 3.49, 9.79], [-11.33, 2.06, 9.8], [-13.79, 3.45, 9.83], [-13.8, 0.74, 10.42], [-11.34, 4.84, 10.32], [-12.14, 0.85, 10.72], [-9.67, 4.72, 10.73], [-14.32, 4.32, 12.29], [-11.84, 1.15, 12.29], [-9.7, 4.66, 13.86], [-12.12, 0.83, 13.86], [-11.37, 4.81, 14.22], [-13.8, 0.68, 14.22], [-13.8, 3.43, 14.8], [-11.37, 2.06, 14.8], [-12.12, 3.57, 15.16], [-9.7, 1.91, 15.16], [-14.29, 1.57, 16.73], [-11.87, 3.92, 16.73], [-9.7, 1.91, 18.3], [-12.12, 3.57, 18.3], [-11.37, 2.06, 18.66], [-13.8, 3.43, 18.66], [-13.8, 0.68, 19.24], [-11.37, 4.81, 19.24], [-12.12, 0.83, 19.6], [-9.7, 4.66, 19.6], [-14.29, 4.32, 21.17], [-11.87, 1.17, 21.17], [-9.7, 4.66, 22.74], [-12.12, 0.83, 22.74], [-11.37, 4.81, 23.1], [-13.8, 0.68, 23.1], [-13.8, 3.43, 23.68], [-11.37, 2.06, 23.68], [-12.12, 3.57, 24.04], [-9.7, 1.91, 24.04], [-14.3, 1.59, 25.62], [-11.91, 3.95, 25.61], [-9.72, 1.87, 27.15], [-12.12, 3.56, 27.17], [-11.4, 2.0, 27.38], [-13.8, 3.41, 27.59], [-13.8, 0.65, 28.14], [-11.37, 4.76, 28.16], [-12.09, 0.83, 28.46], [-9.7, 4.62, 28.57], [-11.8, 1.38, 29.92], [-0.24, 1.75, 52.72], [-9.24, 3.06, 52.26], [-9.24, 0.44, 52.26], [-13.08, 4.5, 52.46], [-10.89, 1.74, 51.63], [-8.74, 4.49, 50.68], [-10.55, 0.38, 49.84], [-10.55, 3.12, 49.84], [-14.17, 1.75, 49.86], [-12.23, 4.49, 49.16], [-9.99, 1.77, 48.01], [-11.74, 3.1, 47.29], [-11.74, 0.37, 47.29], [-8.12, 4.48, 47.29], [-13.45, 1.71, 46.54], [-11.19, 4.52, 45.45], [-12.93, 0.36, 44.72], [-12.93, 3.11, 44.72], [-9.31, 1.73, 44.73], [-0.1, 4.46, 43.97], [-12.38, 1.77, 42.88], [-14.13, 3.1, 42.16], [-14.13, 0.37, 42.16], [-10.51, 4.48, 42.17], [-8.56, 1.71, 41.41], [-13.58, 4.52, 40.32], [-8.05, 0.36, 39.6], [-8.05, 3.11, 39.59], [-11.7, 1.73, 39.6], [-9.76, 4.46, 38.84], [-0.23, 1.77, 37.75], [-9.24, 3.1, 37.03], [-9.24, 0.37, 37.03], [-12.89, 4.48, 37.04], [-10.97, 1.66, 36.24], [-8.73, 4.43, 35.27], [-10.41, 0.28, 34.55], [-10.33, 3.05, 34.51], [-14.26, 1.69, 34.49], [-12.15, 4.24, 33.81], [-10.06, 1.45, 32.52], [-11.79, 2.73, 32.31], [-11.74, 0.1, 32.22], [-0.26, 4.17, 30.99], [-13.29, 1.44, 31.46], [-7.51, 1.75, 52.72], [-1.97, 3.06, 52.26], [-1.97, 0.44, 52.26], [-5.81, 4.5, 52.46], [-3.62, 1.74, 51.63], [-1.47, 4.49, 50.68], [-3.28, 0.38, 49.84], [-3.28, 3.12, 49.84], [-6.9, 1.75, 49.86], [-4.96, 4.49, 49.16], [-2.72, 1.77, 48.01], [-4.46, 3.1, 47.29], [-4.46, 0.37, 47.29], [-0.84, 4.48, 47.29], [-6.17, 1.71, 46.54], [-3.92, 4.52, 45.45], [-5.66, 0.36, 44.72], [-5.66, 3.11, 44.72], [-2.04, 1.73, 44.73], [-7.37, 4.46, 43.97], [-5.11, 1.77, 42.88], [-6.85, 3.1, 42.16], [-6.85, 0.37, 42.16], [-3.23, 4.48, 42.17], [-1.29, 1.71, 41.41], [-6.31, 4.52, 40.32], [-0.77, 0.36, 39.6], [-0.77, 3.11, 39.59], [-4.43, 1.73, 39.6], [-2.48, 4.46, 38.84], [-7.5, 1.77, 37.75], [-1.97, 3.1, 37.03], [-1.97, 0.37, 37.03], [-5.62, 4.48, 37.04], [-3.63, 1.82, 36.14], [-1.41, 4.53, 35.25], [-3.03, 0.43, 34.39], [-3.13, 3.23, 34.5], [-6.94, 1.82, 34.14], [-4.64, 4.72, 33.59], [-2.63, 1.91, 32.16], [-3.95, 3.57, 31.84], [-4.52, 0.88, 32.0], [-8.99, 4.08, 30.9], [-6.0, 2.4, 31.39]], "relaxed_positions_A": [[-9.36, 1.61, 7.76], [-4.79, 1.88, 9.23], [-7.3, 3.49, 9.79], [-6.48, 2.06, 9.8], [-8.94, 3.45, 9.83], [-8.95, 0.74, 10.42], [-6.49, 4.84, 10.32], [-7.29, 0.85, 10.72], [-4.82, 4.72, 10.73], [-9.47, 4.32, 12.29], [-6.99, 1.15, 12.29], [-4.85, 4.66, 13.86], [-7.27, 0.83, 13.86], [-6.52, 4.81, 14.22], [-8.95, 0.68, 14.22], [-8.95, 3.43, 14.8], [-6.52, 2.06, 14.8], [-7.27, 3.57, 15.16], [-4.85, 1.91, 15.16], [-9.44, 1.57, 16.73], [-7.02, 3.92, 16.73], [-4.85, 1.91, 18.3], [-7.27, 3.57, 18.3], [-6.52, 2.06, 18.66], [-8.95, 3.43, 18.66], [-8.95, 0.68, 19.24], [-6.52, 4.81, 19.24], [-7.27, 0.83, 19.6], [-4.85, 4.66, 19.6], [-9.44, 4.32, 21.17], [-7.02, 1.17, 21.17], [-4.85, 4.66, 22.74], [-7.27, 0.83, 22.74], [-6.52, 4.81, 23.1], [-8.95, 0.68, 23.1], [-8.95, 3.43, 23.68], [-6.52, 2.06, 23.68], [-7.27, 3.57, 24.04], [-4.85, 1.91, 24.04], [-9.37, 1.55, 25.59], [-7.0, 3.9, 25.6], [-4.89, 1.94, 27.16], [-7.35, 3.53, 27.14], [-6.55, 2.05, 27.53], [-8.99, 3.41, 27.51], [-8.95, 0.67, 28.14], [-6.54, 4.79, 28.01], [-7.29, 0.82, 28.55], [-4.9, 4.76, 28.03], [-6.82, 0.95, 30.05], [-4.51, 1.61, 7.76], [-14.49, 1.88, 9.23], [-2.45, 3.49, 9.79], [-1.63, 2.06, 9.8], [-4.09, 3.45, 9.83], [-4.1, 0.74, 10.42], [-1.65, 4.84, 10.32], [-2.44, 0.85, 10.72], [-14.52, 4.72, 10.73], [-4.63, 4.32, 12.29], [-2.14, 1.15, 12.29], [-0.0, 4.66, 13.86], [-2.43, 0.83, 13.86], [-1.68, 4.81, 14.22], [-4.1, 0.68, 14.22], [-4.1, 3.43, 14.8], [-1.68, 2.06, 14.8], [-2.43, 3.57, 15.16], [-0.0, 1.91, 15.16], [-4.59, 1.57, 16.73], [-2.17, 3.92, 16.73], [-0.0, 1.91, 18.3], [-2.43, 3.57, 18.3], [-1.68, 2.06, 18.66], [-4.1, 3.43, 18.66], [-4.1, 0.68, 19.24], [-1.68, 4.81, 19.24], [-2.43, 0.83, 19.6], [-0.0, 4.66, 19.6], [-4.59, 4.32, 21.17], [-2.17, 1.17, 21.17], [-0.0, 4.66, 22.74], [-2.43, 0.83, 22.74], [-1.68, 4.81, 23.1], [-4.1, 0.68, 23.1], [-4.1, 3.43, 23.68], [-1.68, 2.06, 23.68], [-2.43, 3.57, 24.04], [-0.0, 1.91, 24.04], [-4.6, 1.59, 25.61], [-2.2, 3.93, 25.6], [-14.53, 1.89, 27.2], [-2.36, 3.59, 27.18], [-1.67, 2.07, 27.52], [-4.07, 3.42, 27.56], [-4.1, 0.71, 28.08], [-1.69, 4.86, 28.1], [-2.41, 0.88, 28.57], [-0.02, 4.64, 28.56], [-2.34, 1.32, 30.07], [-14.21, 1.61, 7.76], [-9.64, 1.88, 9.23], [-12.15, 3.49, 9.79], [-11.33, 2.06, 9.8], [-13.79, 3.45, 9.83], [-13.8, 0.74, 10.42], [-11.34, 4.84, 10.32], [-12.14, 0.85, 10.72], [-9.67, 4.72, 10.73], [-14.32, 4.32, 12.29], [-11.84, 1.15, 12.29], [-9.7, 4.66, 13.86], [-12.12, 0.83, 13.86], [-11.37, 4.81, 14.22], [-13.8, 0.68, 14.22], [-13.8, 3.43, 14.8], [-11.37, 2.06, 14.8], [-12.12, 3.57, 15.16], [-9.7, 1.91, 15.16], [-14.29, 1.57, 16.73], [-11.87, 3.92, 16.73], [-9.7, 1.91, 18.3], [-12.12, 3.57, 18.3], [-11.37, 2.06, 18.66], [-13.8, 3.43, 18.66], [-13.8, 0.68, 19.24], [-11.37, 4.81, 19.24], [-12.12, 0.83, 19.6], [-9.7, 4.66, 19.6], [-14.29, 4.32, 21.17], [-11.87, 1.17, 21.17], [-9.7, 4.66, 22.74], [-12.12, 0.83, 22.74], [-11.37, 4.81, 23.1], [-13.8, 0.68, 23.1], [-13.8, 3.43, 23.68], [-11.37, 2.06, 23.68], [-12.12, 3.57, 24.04], [-9.7, 1.91, 24.04], [-14.29, 1.59, 25.61], [-11.91, 3.96, 25.6], [-9.71, 1.87, 27.15], [-12.11, 3.56, 27.17], [-11.4, 2.0, 27.38], [-13.79, 3.41, 27.59], [-13.79, 0.65, 28.14], [-11.36, 4.77, 28.15], [-12.09, 0.83, 28.46], [-9.69, 4.62, 28.58], [-11.78, 1.36, 29.92], [-0.26, 1.73, 52.77], [-9.26, 3.03, 52.3], [-9.26, 0.41, 52.3], [-13.1, 4.47, 52.51], [-10.91, 1.72, 51.68], [-8.76, 4.47, 50.73], [-10.58, 0.36, 49.89], [-10.57, 3.09, 49.88], [-14.19, 1.72, 49.91], [-12.25, 4.46, 49.21], [-10.02, 1.75, 48.06], [-11.76, 3.07, 47.33], [-11.76, 0.34, 47.33], [-8.14, 4.45, 47.34], [-13.47, 1.69, 46.58], [-11.21, 4.49, 45.49], [-12.95, 0.33, 44.77], [-12.95, 3.09, 44.77], [-9.33, 1.71, 44.78], [-0.12, 4.43, 44.02], [-12.4, 1.75, 42.93], [-14.15, 3.07, 42.21], [-14.15, 0.34, 42.2], [-10.53, 4.45, 42.21], [-8.58, 1.69, 41.46], [-13.6, 4.49, 40.37], [-8.07, 0.33, 39.64], [-8.07, 3.09, 39.64], [-11.72, 1.71, 39.65], [-9.78, 4.43, 38.89], [-0.25, 1.75, 37.8], [-9.26, 3.07, 37.08], [-9.26, 0.34, 37.08], [-12.92, 4.45, 37.09], [-11.01, 1.63, 36.31], [-8.75, 4.4, 35.32], [-10.43, 0.25, 34.61], [-10.36, 3.02, 34.55], [-14.24, 1.67, 34.52], [-12.16, 4.24, 33.85], [-10.06, 1.48, 32.63], [-11.77, 2.77, 32.32], [-11.72, 0.12, 32.27], [-0.25, 4.19, 31.01], [-13.27, 1.46, 31.48], [-7.53, 1.73, 52.77], [-1.99, 3.03, 52.3], [-1.99, 0.41, 52.3], [-5.83, 4.47, 52.51], [-3.64, 1.72, 51.68], [-1.49, 4.47, 50.73], [-3.3, 0.36, 49.89], [-3.3, 3.09, 49.88], [-6.92, 1.72, 49.91], [-4.98, 4.46, 49.21], [-2.74, 1.75, 48.06], [-4.49, 3.07, 47.33], [-4.48, 0.34, 47.33], [-0.86, 4.45, 47.34], [-6.2, 1.69, 46.58], [-3.94, 4.49, 45.49], [-5.68, 0.33, 44.77], [-5.68, 3.09, 44.77], [-2.06, 1.71, 44.78], [-7.39, 4.43, 44.02], [-5.13, 1.75, 42.93], [-6.87, 3.07, 42.21], [-6.87, 0.34, 42.2], [-3.25, 4.45, 42.21], [-1.31, 1.69, 41.46], [-6.33, 4.49, 40.37], [-0.8, 0.33, 39.64], [-0.79, 3.09, 39.64], [-4.45, 1.71, 39.65], [-2.51, 4.43, 38.89], [-7.52, 1.75, 37.8], [-1.99, 3.07, 37.08], [-1.99, 0.34, 37.08], [-5.64, 4.45, 37.09], [-3.64, 1.8, 36.18], [-1.41, 4.51, 35.31], [-3.03, 0.4, 34.41], [-3.13, 3.2, 34.53], [-6.92, 1.77, 34.21], [-4.64, 4.68, 33.64], [-2.63, 1.88, 32.21], [-3.94, 3.54, 31.88], [-4.52, 0.84, 32.02], [-8.96, 4.09, 30.91], [-5.99, 2.36, 31.45]], "largest_force_eV_per_A": 0.072}, "notes_on_the_results": {"warnings": ["Alone, the slab of Si₂N₂O has states deep in its gap, as a face that isn't fully reconstructed does. Its bare levels, the dipole and the work may therefore be far from a real surface's, and so may the line-up where the crystals hardly bond.", "The slab of Bi₂O₂Te carries a field, by which its levels are put 0.27 eV lower at the interface than in its middle. The values are less sure for that.", "Spin–orbit coupling may close or invert Bi₂O₂Te's gap, so its edges may be out by a few tenths of an eV.", "The joined cell has rearranged, moving an atom of Te in Bi₂O₂Te by 1.4 Å, and another search could end elsewhere.", "The crystals have begun to react or mix, and the values include that. These atoms have lost at least half of their shortest bonds to their own crystal, and are bonded to the other: 1 Te of Bi₂O₂Te (from Bi to Si).", "Alone, the slab of Si₂N₂O has rearranged, moving an atom of O by 1.6 Å. Its bare levels are that slab's, and the work is measured against it.", "The method joins the film to the table's slab again only where under 0.5 J/m² of work is left, so this joined cell is the search's own, and may not be the lowest. A lower one would have a higher work, and could have another line-up and dipole.", "The comparison with measurements had each search's own bare slabs and joined cell, so it doesn't test a work that is found this way.", "The comparison with measurements had no search of the whole zone, and took every spin–orbit shift from r²SCAN, so it doesn't test how the edges of Bi₂O₂Te are found here."], "why_null": "Values of bare_ionisation_energy_eV and bare_electron_affinity_eV that aren't known to be sound are left out."}, "run_times": ["structure search with the learned potential PET-MAD and D3 (240 atoms): 840 s on 16 vCPUs (AMD EPYC).", "r²SCAN+rVV10 potentials and edges of a bulk crystal in our DFT code, 2 runs (5 to 10 atoms): 5 to 12 s each on 16 vCPUs (AMD EPYC, Intel Xeon).", "HSE06 band edges of a bulk crystal in our DFT code, 2 runs (5 to 10 atoms): 6 to 7 s each on 16 vCPUs (AMD EPYC).", "r²SCAN+rVV10 relaxation of a slab in our DFT code, 3 runs (90 to 240 atoms): 243 to 2,003 s each on 16 vCPUs (Intel Xeon).", "r²SCAN+rVV10 single point of a slab in our DFT code, 3 runs (90 to 240 atoms): 52 to 650 s each on 16 vCPUs (AMD EPYC, Intel Xeon).", "r²SCAN+rVV10 single point of the table's slab in our DFT code (150 atoms): 152 s on 16 vCPUs (Intel Xeon).", "HSE06 band edges of Si₂N₂O, at listed points and over the zone, in our DFT code (10 atoms): 11 s on 16 vCPUs (AMD EPYC).", "HSE06 band edges of Bi₂O₂Te, at listed points and over the zone, in our DFT code (5 atoms): 12 s on 16 vCPUs (AMD EPYC).", "HSE06 band edges of Bi₂O₂Te over the zone, without and with spin–orbit coupling, each started from r²SCAN, in our DFT code (5 atoms): 234 s on 16 vCPUs (Intel Xeon)."]}